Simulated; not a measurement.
{"material": "Pnnm In₄Se₃(010) on I4₁/amd Mg₂NF(001)", "family": "junctions of semiconductors and insulators", "design": {"substrate": "Mg2NF", "film": "In4Se3", "fit": 1}, "method": "One abrupt interface between two stoichiometric slabs in vacuum, at 0 K, with the film strained to the substrate. Indices are on the axes of each space group's standard setting. Each crystal was relaxed beforehand in r²SCAN+rVV10 in VASP. The learned potential PET-MAD ranked its faces and endings, and with D3 chose the arrangement, and but for magnetic metals and some other magnets set the film's thinning and inner displacements and each slab's far face, which DFT holds as they are. r²SCAN+rVV10 in our DFT code (PAW, 480 eV, dipole correction) relaxed up to 6 Å on each side of the interface, and the same atoms of each slab alone, for up to three pairs of endings. The values are those of the pair with the highest work of separation less the cost of its two cuts, which is the potential's less what the bare slabs gain in DFT. Band edges are those of the unstrained bulk crystals in HSE06, plus any spin–orbit shift from r²SCAN in VASP, lined up by the atoms' potentials in each slab's middle, and followed to the interface along any field there.", "check_against_measurements": {"summary": "The valence offsets were compared with published measurements on 103 pairs, whatever face was measured, and the conduction offsets on 40, many of them derived from measured gaps. They were 0.91 and 0.93 eV off (root mean square). Half of the valence offsets were within 0.38 eV, but 19 missed by over 1 eV, and the worst by 3.9 eV. Sorted afterwards, those with a face that is said to be made neutral by a partly filled plane, or with a warning of a field, did no better than predicting no change, and those with a gap of over 6 eV were about 1.2 eV off. The work and the dipole are unchecked. About a fifth of the library was added after this comparison: most of its magnets, ordered alloys and semimetals, every crystal of over 24 atoms, and those with Pr, Nd or a noble gas.", "properties": {"valence offset": {"bar": "missed, with a mean error in a change of 0.92 eV, against a bar of 0.35 and 1.76 for predicting no change", "least_change_taken_as_resolved": "0.95 eV"}, "conduction offset": {"bar": "missed, with a mean error in a change of 0.70 eV, against a bar of 0.35 and 1.42 for predicting no change", "least_change_taken_as_resolved": "0.95 eV"}}}, "known_limit": "Our DFT code often warns that a k-mesh, which is shifted off Γ, lacks the crystal's symmetry. For 107 bulk crystals with that warning, the HSE06 gaps were within 0.1 eV of VASP's. Its effect on the slabs is untested.", "warnings": ["Only those faces of In₄Se₃ that have small cells were tried, so it may have one of lower energy.", "Nothing tests how far the two crystals would react in time, or whether this interface could be grown. Other faces, endings or oxygen contents can give very different values."], "substrate": {"formula": "Mg2NF", "space_group": "I4_1/amd", "lattice_lengths_A": [4.156, 4.156, 9.986], "face": "(001)", "cells_in_the_ending": 1, "outer_planes_before_relaxing": "Mg, NF at 0.4 Å, Mg at 0.7 Å, Mg at 2.5 Å", "on_the_relaxed_bare_face": "each element's outermost atom lies at a depth of 0.0 Å for Mg, 0.1 Å for F and 0.3 Å for N", "hse06_gap_eV": 3.67, "r2scan_rvv10_gap_without_spin_orbit_coupling_eV": 2.93, "spin_orbit_coupling_included": false, "bare_ionisation_energy_eV": 4.92, "bare_electron_affinity_eV": 1.25}, "film": {"formula": "In4Se3", "space_group": "Pnnm", "lattice_lengths_A": [12.372, 15.444, 4.085], "face": "(010)", "cells_in_the_ending": 1, "outer_planes_before_relaxing": "InSe, In at 1.7 Å, Se at 2.6 Å", "on_the_relaxed_bare_face": "each element's outermost atom lies at a depth of 0.0 Å for Se and 0.3 Å for In", "note": "The lattice lengths are the unstrained crystal's, and the bare levels the strained film's.", "hse06_gap_eV": 0.62, "r2scan_rvv10_gap_without_spin_orbit_coupling_eV": 0.45, "spin_orbit_coupling_included": true, "bare_ionisation_energy_eV": 4.87, "bare_electron_affinity_eV": 4.24}, "fit": "1 cell of In₄Se₃(010) on 3 of Mg₂NF(001), with [001] along [100], in 51.8 Å² and 138 atoms; the film is strained by +1.7% and +0.8% in the plane and −1.1% along its normal", "values": {"valence_offset_eV": 1.6, "conduction_offset_eV": -1.45, "work_of_separation_J_per_m2": 0.42, "shortest_distance_across_A": 2.42, "interface_dipole_eV": 1.55, "alignment": "straddling (type I), with the lower conduction edge in In₄Se₃ and the higher valence edge in In₄Se₃"}, "standard_errors": {}, "definitions": {"valence_offset_eV": "The film's valence edge less the substrate's.", "conduction_offset_eV": "The film's conduction edge less the substrate's.", "work_of_separation_J_per_m2": "The energy to part the interface into two relaxed slabs, with the film still strained.", "shortest_distance_across_A": "The shortest distance between an atom of the substrate and one of the film.", "interface_dipole_eV": "How far joining raises the film's levels against the substrate's, from where a common vacuum level puts them."}, "search": ["the learned potential PET-MAD, with D3's dispersion, relaxed 32 placings, and has a work of separation of 0.42 J/m² for this one", "Mg₂NF ends, before relaxing and in one cell of its face, in Mg, NF at 0.4 Å, Mg at 0.7 Å, Mg at 2.5 Å", "In₄Se₃ ends, before relaxing and in one cell of its face, in InSe, In at 1.7 Å, Se at 2.6 Å"], "other_endings": [], "bonding": "shortest distance across 2.42 Å (In–N, the film's atom first); contacts within 1.17 times their covalent radii and 0.7 Å of both atoms' shortest: In–N 1.9 per nm² at 2.42 Å, Se–Mg 1.9 per nm² at 2.65 Å, In–Mg 1.9 per nm² at 2.95 Å", "structure": {"cell_A": [[4.156, 0.0, 0.0], [0.0, 12.468, 0.0], [0.0, 0.0, 60.48]], "symbols": "Mg N F Mg Mg N F Mg Mg N F Mg Mg N F Mg Mg N F Mg Mg N F Mg Mg N F Mg Mg N F Mg Mg N F Mg Mg N F Mg Mg N F Mg Mg N F Mg Mg N F Mg Mg N F Mg Mg N F Mg Mg N F Mg Mg N F Mg Mg N F Mg Mg N F Mg Mg N F Mg Mg N F Mg Mg N F Mg Mg N F Mg Mg N F Mg In Se In Se In In Se Se In In Se In Se In In Se In Se In In Se Se In In Se In Se In In Se In Se In In Se Se In In Se In Se In", "substrate_atoms": 96, "positions_from_the_learned_potential_A": [[2.07, 2.08, 7.33], [2.07, 4.16, 7.66], [4.15, 2.08, 7.39], [4.15, 12.47, 7.92], [2.08, 4.16, 9.76], [4.15, 4.16, 10.13], [2.08, 2.08, 10.19], [4.15, 2.08, 10.52], [4.16, 4.16, 12.26], [4.16, 2.08, 12.63], [2.08, 4.16, 12.63], [2.08, 2.08, 13.0], [4.16, 2.08, 14.76], [2.08, 2.08, 15.13], [4.16, 4.16, 15.13], [2.08, 0.0, 15.5], [2.08, 2.08, 17.26], [2.08, 4.16, 17.63], [4.16, 2.08, 17.63], [0.0, 0.0, 18.0], [2.08, 4.16, 19.75], [4.16, 4.16, 20.12], [2.08, 2.08, 20.12], [0.0, 2.08, 20.49], [0.0, 4.18, 22.24], [0.0, 2.09, 22.66], [2.08, 4.16, 22.58], [2.08, 2.13, 23.01], [0.0, 2.13, 24.81], [2.08, 2.1, 25.21], [0.0, 12.46, 25.06], [2.08, 12.36, 25.2], [2.07, 6.23, 7.33], [2.07, 8.31, 7.66], [4.15, 6.23, 7.39], [4.15, 4.15, 7.92], [2.08, 8.31, 9.76], [4.15, 8.31, 10.13], [2.08, 6.23, 10.19], [4.15, 6.23, 10.52], [4.16, 8.31, 12.26], [4.16, 6.23, 12.63], [2.08, 8.31, 12.63], [2.08, 6.23, 13.0], [4.16, 6.23, 14.76], [2.08, 6.23, 15.13], [4.16, 8.31, 15.13], [2.08, 4.16, 15.5], [2.08, 6.23, 17.26], [2.08, 8.31, 17.63], [4.16, 6.23, 17.63], [0.0, 4.16, 18.0], [2.08, 8.31, 19.75], [4.16, 8.31, 20.12], [2.08, 6.23, 20.12], [0.0, 6.23, 20.49], [0.0, 8.3, 22.19], [0.0, 6.25, 22.6], [2.08, 8.3, 22.42], [2.08, 6.26, 22.97], [0.0, 6.29, 24.78], [2.08, 6.3, 25.03], [4.16, 4.18, 25.2], [2.08, 4.3, 25.55], [2.07, 10.39, 7.33], [2.07, 0.0, 7.66], [4.15, 10.39, 7.39], [4.15, 8.31, 7.92], [2.08, 12.47, 9.76], [4.15, 12.47, 10.13], [2.08, 10.39, 10.19], [4.15, 10.39, 10.52], [4.16, 12.47, 12.26], [4.16, 10.39, 12.63], [2.08, 12.47, 12.63], [2.08, 10.39, 13.0], [4.16, 10.39, 14.76], [2.08, 10.39, 15.13], [4.16, 12.47, 15.13], [2.08, 8.31, 15.5], [2.08, 10.39, 17.26], [2.08, 12.47, 17.63], [4.16, 10.39, 17.63], [0.0, 8.31, 18.0], [2.08, 12.47, 19.75], [4.16, 12.47, 20.12], [2.08, 10.39, 20.12], [0.0, 10.39, 20.49], [0.0, 12.46, 22.29], [0.0, 10.37, 22.61], [2.08, 0.02, 22.83], [2.08, 10.3, 22.97], [0.0, 10.3, 24.81], [2.08, 10.31, 25.06], [0.0, 8.3, 25.56], [2.08, 8.29, 25.55], [4.13, 7.51, 52.78], [4.13, 10.37, 53.15], [2.05, 10.64, 51.55], [2.06, 8.09, 50.5], [2.06, 12.04, 49.14], [4.14, 8.1, 48.7], [2.06, 4.37, 48.69], [4.13, 10.66, 47.92], [2.06, 1.96, 47.64], [4.14, 5.6, 47.44], [4.14, 1.8, 45.91], [2.05, 10.97, 45.55], [2.06, 8.04, 45.56], [4.13, 4.35, 44.97], [4.14, 7.93, 43.91], [2.06, 4.24, 43.31], [2.05, 1.32, 43.3], [4.14, 10.48, 42.95], [4.14, 6.44, 41.57], [2.06, 10.36, 41.23], [4.13, 1.63, 40.92], [2.06, 7.86, 40.3], [4.13, 4.13, 40.0], [2.06, 0.2, 39.66], [2.05, 4.26, 38.27], [4.14, 7.55, 37.92], [4.13, 10.48, 37.92], [2.05, 1.7, 37.32], [2.05, 10.6, 36.26], [4.13, 1.82, 35.66], [4.14, 4.74, 35.66], [2.05, 8.04, 35.32], [2.06, 11.89, 33.79], [4.13, 8.22, 33.61], [2.06, 4.36, 33.31], [4.14, 10.61, 32.56], [2.06, 1.81, 32.34], [4.14, 5.79, 32.2], [4.14, 1.8, 30.6], [4.14, 4.34, 29.85], [2.06, 4.41, 28.2], [2.07, 1.61, 27.61]], "relaxed_positions_A": [[2.07, 2.08, 7.33], [2.07, 4.16, 7.66], [4.15, 2.08, 7.39], [4.15, 12.47, 7.92], [2.08, 4.16, 9.76], [4.15, 4.16, 10.13], [2.08, 2.08, 10.19], [4.15, 2.08, 10.52], [4.16, 4.16, 12.26], [4.16, 2.08, 12.63], [2.08, 4.16, 12.63], [2.08, 2.08, 13.0], [4.16, 2.08, 14.76], [2.08, 2.08, 15.13], [4.16, 4.16, 15.13], [2.08, 0.0, 15.5], [2.08, 2.08, 17.26], [2.08, 4.16, 17.63], [4.16, 2.08, 17.63], [0.0, 0.0, 18.0], [2.08, 4.16, 19.75], [4.16, 4.16, 20.12], [2.08, 2.08, 20.12], [0.0, 2.08, 20.49], [-0.0, 4.18, 22.25], [-0.0, 2.09, 22.66], [2.08, 4.15, 22.59], [2.08, 2.14, 23.02], [-0.0, 2.13, 24.82], [2.08, 2.1, 25.23], [-0.0, 12.47, 24.99], [2.08, 12.36, 25.2], [2.07, 6.23, 7.33], [2.07, 8.31, 7.66], [4.15, 6.23, 7.39], [4.15, 4.15, 7.92], [2.08, 8.31, 9.76], [4.15, 8.31, 10.13], [2.08, 6.23, 10.19], [4.15, 6.23, 10.52], [4.16, 8.31, 12.26], [4.16, 6.23, 12.63], [2.08, 8.31, 12.63], [2.08, 6.23, 13.0], [4.16, 6.23, 14.76], [2.08, 6.23, 15.13], [4.16, 8.31, 15.13], [2.08, 4.16, 15.5], [2.08, 6.23, 17.26], [2.08, 8.31, 17.63], [4.16, 6.23, 17.63], [0.0, 4.16, 18.0], [2.08, 8.31, 19.75], [4.16, 8.31, 20.12], [2.08, 6.23, 20.12], [0.0, 6.23, 20.49], [-0.0, 8.3, 22.21], [-0.0, 6.24, 22.61], [2.08, 8.31, 22.45], [2.08, 6.26, 22.98], [-0.0, 6.28, 24.79], [2.08, 6.3, 25.05], [4.16, 4.17, 25.23], [2.08, 4.3, 25.58], [2.07, 10.39, 7.33], [2.07, 0.0, 7.66], [4.15, 10.39, 7.39], [4.15, 8.31, 7.92], [2.08, 12.47, 9.76], [4.15, 12.47, 10.13], [2.08, 10.39, 10.19], [4.15, 10.39, 10.52], [4.16, 12.47, 12.26], [4.16, 10.39, 12.63], [2.08, 12.47, 12.63], [2.08, 10.39, 13.0], [4.16, 10.39, 14.76], [2.08, 10.39, 15.13], [4.16, 12.47, 15.13], [2.08, 8.31, 15.5], [2.08, 10.39, 17.26], [2.08, 12.47, 17.63], [4.16, 10.39, 17.63], [0.0, 8.31, 18.0], [2.08, 12.47, 19.75], [4.16, 12.47, 20.12], [2.08, 10.39, 20.12], [0.0, 10.39, 20.49], [-0.0, 12.46, 22.32], [-0.0, 10.37, 22.62], [2.08, 0.02, 22.9], [2.08, 10.3, 22.98], [-0.0, 10.3, 24.82], [2.08, 10.31, 25.07], [-0.0, 8.31, 25.49], [2.08, 8.29, 25.55], [4.14, 7.52, 52.82], [4.14, 10.38, 53.19], [2.06, 10.65, 51.59], [2.06, 8.1, 50.54], [2.06, 12.04, 49.18], [4.14, 8.11, 48.74], [2.07, 4.38, 48.73], [4.14, 10.67, 47.96], [2.06, 1.97, 47.67], [4.14, 5.61, 47.47], [4.14, 1.81, 45.95], [2.06, 10.98, 45.59], [2.07, 8.05, 45.6], [4.14, 4.36, 45.01], [4.15, 7.94, 43.94], [2.06, 4.24, 43.35], [2.06, 1.33, 43.34], [4.14, 10.49, 42.99], [4.14, 6.45, 41.6], [2.06, 10.37, 41.26], [4.14, 1.64, 40.96], [2.06, 7.87, 40.34], [4.14, 4.14, 40.03], [2.06, 0.21, 39.69], [2.06, 4.27, 38.31], [4.14, 7.56, 37.95], [4.14, 10.49, 37.96], [2.06, 1.71, 37.36], [2.06, 10.6, 36.3], [4.14, 1.83, 35.7], [4.14, 4.75, 35.7], [2.06, 8.05, 35.36], [2.06, 11.85, 33.81], [4.14, 8.22, 33.66], [2.06, 4.31, 33.32], [4.14, 10.58, 32.55], [2.06, 1.78, 32.36], [4.14, 5.78, 32.24], [4.14, 1.75, 30.62], [4.14, 4.31, 29.91], [2.06, 4.36, 28.23], [2.07, 1.61, 27.61]], "largest_force_eV_per_A": 0.032}, "run_times": ["structure search with the learned potential PET-MAD and D3 (138 atoms): 206 s on 16 vCPUs (AMD EPYC).", "r²SCAN+rVV10 potentials and edges of a bulk crystal in our DFT code, 2 runs (8 to 28 atoms): 4 to 11 s each on 16 vCPUs (AMD EPYC).", "HSE06 band edges of a bulk crystal in our DFT code (8 atoms): 4 s on 16 vCPUs (AMD EPYC).", "HSE06 band edges of a bulk crystal in our DFT code (28 atoms): 13 s on 60 vCPUs (AMD EPYC).", "r²SCAN+rVV10 relaxation of a slab in our DFT code, 3 runs (42 to 138 atoms): 49 to 561 s each on 16 vCPUs (AMD EPYC, Intel Xeon).", "r²SCAN+rVV10 single point of a slab in our DFT code, 3 runs (42 to 138 atoms): 42 to 324 s each on 16 vCPUs (Intel Xeon)."]}